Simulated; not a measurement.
{"formula": "Pt7ZnSi2", "space_group": "I4/mmm", "property": "Bader charges", "method": {"name": "r²SCAN, with Bader's analysis of the density", "program": "our DFT code", "known_error": "In our tests on over 100 crystals, our DFT code's and VASP's mean charges of an element differed by 0.01 e in the median, and by about 0.3 e at most, in perchlorates, where our DFT code's match a calculation with all the electrons."}, "notes": ["Sites are numbered by element in the order of the structure's list, and are given only where an element's atoms differ by 0.05 e or more.", "A Bader charge is not an oxidation state: in a salt it's usually smaller, and in an alloy it also counts how the atoms share the space.", "Our own script averages the atoms' charges, and gives any maximum of the density on a bond between two like atoms of a non-metal or metalloid to those atoms.", "Electrons between the atoms, as in an electride, count as an atom's unless the density has a maximum there.", "The values leave out spin–orbit coupling."], "structure": {"cell": {"a": 3.959, "c": 19.408}, "sites": [["Pt", "2a", 0, 0, 0], ["Pt", "4d", 0, 0.5, 0.25], ["Pt", "8g", 0, 0.5, 0.1021], ["Zn", "2b", 0, 0, 0.5], ["Si", "4e", 0, 0, 0.1737]], "relaxed_in": "r²SCAN", "starting_structure": "a guess, made by putting other elements into another crystal's structure, and relaxing or resizing it with learned potentials"}, "values": {"mean_charges_e": {"Pt": -0.6, "Zn": 0.81, "Si": 1.69}, "charges_of_unlike_sites_e": {"Pt1": -0.35, "Pt2": -0.73, "Pt3": -0.59}, "mean_basin_volumes_Å3": {"Pt": 18.2, "Zn": 10.2, "Si": 7.2}}, "ground_state": {"method": "r²SCAN", "program": "our DFT code", "energy_above_hull_meV_per_atom": 0, "magnetic_order": "none"}, "run_times": {"this_property": ["Our DFT code, r²SCAN single point with Bader charges (10 atoms, 675 k-points): 42 s on 4 vCPUs (AMD EPYC)."]}}